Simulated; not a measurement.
{"material": "amorphous Ge₂₄As₅S₃₅.₅Te₃₅.₅", "family": "chalcogenide glasses", "design": {"Ge": 24, "As": 5, "Sb": 0, "Si": 0, "Ga": 0, "chalcogens": {"Te": 50, "S": 50}}, "nominal_atomic_percent": {"Ge": 24, "As": 5, "S": 35.5, "Te": 35.5}, "method": "One small cell of this glass, which a learned potential quenched from the melt. r²SCAN-D3 in the DFT code relaxed the atoms without spin, in a cell whose volume the potential had set, and HSE06 was run on the result. A gap lies between a cell's highest filled and lowest empty levels at Γ. The gap without tail states leaves about four orbitals per hundred atoms out of each band. The formation energy is from the elements' crystals, with no correction. The quench is many orders of magnitude faster than any real melt's, and the glass has no hydrogen or pores, so a deposited film may be denser or lighter. This composition may crystallise or unmix when it is really melted. In tests r²SCAN-D3 lowered the potential's resting cells by 20 to 75 meV/atom, so the potential's structures are approximate.", "check_against_measurements": "None of these values has been checked against measurements.", "atoms_in_the_cell": {"As": 4, "Ge": 19, "S": 28, "Te": 28}, "shows_crystalline_order": false, "formation_energy_ev_per_atom": -0.125, "r2scan_gap_ev": 0.985, "r2scan_gap_without_tail_states_ev": 1.489, "hse06_gap_ev": 1.402, "hse06_gap_without_tail_states_ev": 1.955, "relaxation": {"converged": true, "steps": 40, "energy_change_ev": -2.454, "largest_force_left_ev_per_angstrom": 0.054}, "structure_from_the_learned_potential": {"cubic_cell_side_angstrom": 13.59, "positions_angstrom": {"As": [[2.662, 9.797, 4.976], [2.697, 12.345, 13.325], [1.441, 3.173, 3.889], [0.946, 0.524, 6.536]], "Ge": [[10.668, 10.137, 7.879], [8.52, 1.842, 5.229], [6.565, 5.569, 1.828], [13.302, 9.11, 1.586], [2.519, 12.594, 7.773], [5.994, 4.34, 5.517], [4.396, 7.111, 12.934], [11.759, 2.031, 3.909], [9.189, 1.102, 1.842], [8.521, 1.175, 11.863], [8.162, 7.024, 12.648], [12.655, 9.944, 4.881], [11.932, 12.379, 2.494], [4.664, 12.649, 10.508], [7.913, 2.64, 8.646], [11.03, 6.752, 0.828], [0.748, 6.218, 0.174], [3.447, 5.104, 2.049], [12.936, 12.659, 9.114]], "S": [[10.509, 2.862, 2.261], [11.121, 12.328, 7.836], [13.185, 0.535, 3.087], [12.701, 5.425, 1.482], [0.029, 11.304, 1.461], [10.267, 12.878, 1.038], [0.909, 11.212, 5.003], [1.056, 11.24, 8.877], [7.78, 0.589, 3.523], [10.96, 11.193, 4.124], [2.283, 4.56, 0.203], [10.626, 1.203, 5.63], [13.022, 3.673, 4.772], [9.884, 5.608, 12.888], [3.647, 0.453, 9.1], [6.898, 2.023, 10.557], [7.406, 1.126, 7.064], [6.383, 5.623, 12.859], [7.817, 1.929, 0.263], [8.271, 4.02, 4.967], [4.567, 7.064, 1.823], [5.145, 3.701, 2.18], [11.736, 8.723, 0.023], [1.616, 8.183, 0.82], [13.578, 1.163, 8.482], [2.2, 5.304, 3.873], [13.038, 8.168, 3.593], [12.193, 8.901, 6.807]], "Te": [[9.499, 7.374, 2.809], [12.403, 12.387, 11.657], [13.467, 6.508, 11.332], [8.207, 7.936, 10.206], [3.355, 13.389, 2.896], [8.497, 7.347, 6.221], [3.612, 7.067, 9.434], [4.753, 0.277, 12.788], [6.104, 7.015, 4.883], [4.276, 10.926, 6.775], [1.748, 6.92, 7.42], [0.377, 4.557, 7.905], [8.463, 12.151, 11.83], [10.924, 1.964, 11.19], [8.338, 10.033, 6.708], [6.717, 4.965, 8.208], [4.093, 10.738, 2.923], [10.634, 9.239, 10.331], [10.389, 3.341, 8.869], [7.991, 8.844, 0.955], [4.696, 0.841, 5.083], [0.994, 0.424, 12.218], [2.721, 2.53, 6.273], [0.897, 4.079, 10.582], [6.945, 11.839, 9.551], [3.183, 10.516, 11.235], [5.42, 9.614, 12.76], [4.303, 4.402, 9.542]]}}, "structure_relaxed_by_dft": {"cubic_cell_side_angstrom": 13.59, "positions_angstrom": {"As": [[2.758, 9.871, 4.951], [2.708, 12.417, 13.568], [1.522, 3.208, 4.063], [0.984, 0.584, 6.588]], "Ge": [[10.656, 10.013, 7.813], [8.675, 1.762, 5.326], [6.527, 5.123, 1.47], [13.312, 9.15, 1.619], [2.607, 12.667, 7.724], [5.753, 4.072, 5.261], [4.31, 6.91, 12.835], [11.852, 2.102, 3.874], [9.231, 1.083, 1.92], [8.743, 1.118, 11.831], [8.049, 7.175, 12.616], [12.844, 10.125, 4.938], [12.08, 12.462, 2.547], [4.738, 12.388, 10.532], [7.958, 2.621, 8.655], [10.822, 6.879, 1.037], [0.545, 6.254, 0.224], [3.41, 4.938, 1.908], [13.034, 12.583, 9.24]], "S": [[10.492, 2.869, 2.305], [11.016, 12.164, 8.302], [13.326, 0.656, 3.036], [12.54, 5.608, 1.655], [0.082, 11.336, 1.436], [10.381, 12.903, 1.135], [1.077, 11.411, 4.88], [1.102, 11.223, 8.636], [7.95, 0.42, 3.65], [11.139, 11.396, 4.247], [1.94, 4.508, 0.274], [10.842, 1.361, 5.683], [13.043, 3.822, 4.641], [9.818, 5.818, 12.953], [3.607, 0.3, 9.305], [7.063, 1.97, 10.606], [7.945, 0.854, 7.242], [6.358, 5.613, 12.627], [7.963, 1.868, 0.274], [8.086, 3.843, 4.961], [4.64, 6.793, 1.699], [4.901, 3.364, 1.765], [11.656, 8.787, 0.175], [1.579, 8.154, 0.869], [13.503, 1.085, 8.517], [2.374, 5.28, 3.855], [13.052, 8.318, 3.663], [12.428, 9.034, 6.824]], "Te": [[9.167, 7.382, 2.953], [12.58, 12.583, 11.799], [13.406, 6.597, 11.375], [7.719, 7.909, 10.097], [3.388, 13.211, 2.453], [7.749, 7.666, 6.812], [3.797, 6.936, 9.539], [4.954, 13.505, 12.849], [5.462, 7.783, 5.319], [4.334, 11.05, 6.701], [2.941, 6.688, 6.958], [0.381, 5.412, 7.827], [8.506, 12.087, 11.863], [11.024, 1.918, 10.825], [8.57, 10.285, 6.302], [6.3, 4.511, 8.001], [4.053, 10.581, 2.747], [10.378, 7.963, 9.445], [10.081, 3.965, 9.215], [7.853, 8.873, 1.04], [4.744, 1.504, 5.407], [1.047, 0.623, 12.589], [2.571, 2.769, 6.538], [0.889, 4.291, 10.253], [7.105, 11.854, 9.559], [3.317, 10.186, 10.813], [5.164, 9.454, 12.791], [4.001, 4.173, 9.784]]}}, "run_times": ["a learned potential's quench at 0.5 K/ps in LAMMPS, 4 melts to a run, 4 runs (400 atoms): 5,001 to 7,252 s each on 4 vCPUs (AMD EPYC, Intel Xeon).", "a learned potential's quench of 6 small cells in LAMMPS (79 atoms): 186 s on 4 vCPUs (Intel Xeon).", "r²SCAN-D3 relaxation, 6 runs (79 atoms): 126 to 918 s each on 16 vCPUs (AMD EPYC, Intel Xeon).", "r²SCAN-D3 single point, 6 runs (79 atoms): 11 to 25 s each on 16 vCPUs (AMD EPYC, Intel Xeon).", "HSE06 single point, 6 runs (79 atoms): 24 to 86 s each on 16 vCPUs (AMD EPYC, Intel Xeon)."]}